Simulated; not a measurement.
{"material": "Fm-3m Li₂Se(110) on P3₂21 SiO₂(01-11)", "family": "junctions of semiconductors and insulators", "design": {"substrate": "SiO2", "film": "Li2Se", "fit": 1}, "method": "One abrupt interface between two stoichiometric slabs in vacuum, at 0 K, with the film strained to the substrate. Indices are on the axes of each space group's standard setting. Each crystal was relaxed beforehand in r²SCAN+rVV10 in VASP. The learned potential PET-MAD ranked its faces and endings, and with D3 chose the arrangement, and but for magnetic metals and some other magnets set the film's thinning and inner displacements and each slab's far face, which DFT holds as they are. r²SCAN+rVV10 in our DFT code (PAW, 480 eV, dipole correction) relaxed up to 6 Å on each side of the interface, and the same atoms of each slab alone, for up to three pairs of endings. The values are those of the pair with the highest work of separation less the cost of its two cuts, which is the potential's less what the bare slabs gain in DFT. That pair's bare substrate is then looked up in a table, made once beforehand, of the slabs that this library's calculations relaxed for the same cut of that face. The lowest in the same cell and on the same k-mesh is taken, unless one on another mesh, or in a smaller cell that tiles this one, is clearly lower. Any with more paired anions is passed over. The table's slab is run as it stands, in this cell and on this k-mesh, and here it's 0.73 J/m² lower than the search's own. So the work of separation, the substrate's bare levels and the dipole are that slab's. The bare film is the search's own, and may not be its lowest. The field that carries the joined cell's band edges to the interface is still fitted with the search's own slab. Band edges are those of the unstrained bulk crystals in HSE06, plus any spin–orbit shift, lined up by the atoms' potentials in each slab's middle, and followed to the interface along any field there. The spin–orbit shifts of Li₂Se are from r²SCAN in VASP.", "check_against_measurements": {"summary": "The valence offsets were compared with published measurements on 103 pairs, whatever face was measured, and the conduction offsets on 40, many of them derived from measured gaps. They were 0.91 and 0.93 eV off (root mean square). Half of the valence offsets were within 0.38 eV, but 19 missed by over 1 eV, and the worst by 3.9 eV. Sorted afterwards, those with a face that is said to be made neutral by a partly filled plane, or with a warning of a field, did no better than predicting no change, and those with a gap of over 6 eV were about 1.2 eV off. The work and the dipole are unchecked. About a fifth of the library was added after this comparison: most of its magnets, ordered alloys and semimetals, every crystal of over 24 atoms, and those with Pr, Nd or a noble gas.", "properties": {"valence offset": {"bar": "missed, with a mean error in a change of 0.92 eV, against a bar of 0.35 and 1.76 for predicting no change", "least_change_taken_as_resolved": "0.95 eV"}, "conduction offset": {"bar": "missed, with a mean error in a change of 0.70 eV, against a bar of 0.35 and 1.42 for predicting no change", "least_change_taken_as_resolved": "0.95 eV"}}}, "known_limit": "Our DFT code often warns that a k-mesh, which is shifted off Γ, lacks the crystal's symmetry. For 107 bulk crystals with that warning, the HSE06 gaps were within 0.1 eV of VASP's. Its effect on the slabs is untested.", "warnings": ["Nothing tests how far the two crystals would react in time, or whether this interface could be grown. Other faces, endings or oxygen contents can give very different values."], "caution": "Some of these results are doubtful; see the notes after them.", "substrate": {"formula": "SiO2", "space_group": "P3_221", "lattice_lengths_A": [4.874, 4.874, 5.383], "face": "(01-11)", "cells_in_the_ending": 1, "outer_planes_before_relaxing": "O, SiO at 0.9 Å, SiO₂ at 1.3 Å, SiO at 1.7 Å", "on_the_relaxed_bare_face": "each element's outermost atom lies at a depth of 0.0 Å for O and 0.9 Å for Si", "hse06_gap_eV": 7.86, "r2scan_rvv10_gap_without_spin_orbit_coupling_eV": 6.59, "spin_orbit_coupling_included": false, "bare_ionisation_energy_eV": 9.21, "bare_electron_affinity_eV": 1.35}, "film": {"formula": "Li2Se", "space_group": "Fm-3m", "lattice_lengths_A": [5.954, 5.954, 5.954], "face": "(110)", "cells_in_the_ending": 1, "outer_planes_before_relaxing": "Li₂Se, Li₂Se at 2.1 Å", "on_the_relaxed_bare_face": "each element's outermost atom lies at a depth of 0.0 Å for Se and 0.1 Å for Li", "note": "The lattice lengths are the unstrained crystal's, and the bare levels the strained film's.", "hse06_gap_eV": 3.68, "r2scan_rvv10_gap_without_spin_orbit_coupling_eV": 3.4, "spin_orbit_coupling_included": true, "bare_ionisation_energy_eV": 5.73, "bare_electron_affinity_eV": 2.05}, "fit": "4 cells of Li₂Se(110) on 3 of SiO₂(01-11), with [1-12] along [1-213], in 100.0 Å² and 270 atoms; the film is strained by +0.3% and −0.5% in the plane and +0.2% along its normal", "values": {"valence_offset_eV": 3.37, "conduction_offset_eV": -0.82, "work_of_separation_J_per_m2": 0.85, "shortest_distance_across_A": 1.79, "interface_dipole_eV": -0.12, "alignment": "straddling (type I), with the lower conduction edge in Li₂Se and the higher valence edge in Li₂Se"}, "standard_errors": {}, "definitions": {"valence_offset_eV": "The film's valence edge less the substrate's.", "conduction_offset_eV": "The film's conduction edge less the substrate's.", "work_of_separation_J_per_m2": "The energy to part the interface into two relaxed slabs, with the film still strained.", "shortest_distance_across_A": "The shortest distance between an atom of the substrate and one of the film.", "interface_dipole_eV": "How far joining raises the film's levels against the substrate's, from where a common vacuum level puts them."}, "search": ["the learned potential PET-MAD, with D3's dispersion, relaxed 32 placings, and has a work of separation of 1.66 J/m² for this one, against its own bare slabs", "SiO₂ ends, before relaxing and in one cell of its face, in O, SiO at 0.9 Å, SiO₂ at 1.3 Å, SiO at 1.7 Å", "Li₂Se ends, before relaxing and in one cell of its face, in Li₂Se, Li₂Se at 2.1 Å"], "other_endings": [], "bonding": "shortest distance across 1.79 Å (Li–O, the film's atom first); contacts within 1.17 times their covalent radii and 0.7 Å of both atoms' shortest: Li–O 10.0 per nm² at 1.79–2.25 Å, Se–Si 3.0 per nm² at 2.19–2.23 Å", "structure": {"cell_A": [[-2.437, 6.84, 0.0], [-12.185, -6.84, 0.0], [0.0, 0.0, 50.4]], "symbols": "O Si O O Si O O Si O O Si O O Si O O Si O O Si O O Si O O Si O O Si O O Si O O Si O O Si O O Si O O Si O O Si O O Si O O Si O O Si O O Si O O Si O O Si O O Si O O Si O O Si O O Si O O Si O O Si O O Si O O Si O O Si O O Si O O Si O O Si O O Si O O Si O O Si O O Si O O Si O O Si O O Si O O Si O O Si O O Si O O Si O O Si O O Si O O Si O O Si O O Si O O Si O O Si O O Si O O Si O Li Li Se Li Li Se Li Li Se Li Li Se Li Li Se Li Li Se Li Li Se Li Li Se Li Li Se Li Li Se Li Li Se Li Li Se Li Li Se Li Li Se Li Li Se Li Li Se Li Li Se Li Li Se Li Li Se Li Li Se Li Li Se Li Li Se Li Li Se Li Li Se Li Li Se Li Li Se Li Li Se Li Li Se Li Li Se Li Li Se Li Li Se Li Li Se Li Li Se Li Li Se Li Li Se Li Li Se", "substrate_atoms": 162, "positions_from_the_learned_potential_A": [[-3.77, -1.36, 6.51], [-5.94, 0.56, 8.48], [-7.94, 3.47, 7.31], [-4.99, 1.62, 7.78], [-4.58, -2.02, 7.63], [-7.45, 0.99, 8.32], [-3.23, 5.86, 8.41], [-8.44, 2.27, 8.2], [-6.17, 4.31, 8.98], [-8.65, 2.71, 9.76], [-6.15, 4.7, 10.51], [-5.6, 0.84, 10.43], [-2.73, -0.87, 10.8], [-4.7, 2.24, 10.95], [-5.13, -1.7, 11.15], [-5.73, 3.39, 11.38], [-1.28, -0.51, 11.37], [-8.64, 1.92, 12.2], [-1.33, -0.19, 12.94], [-8.62, 2.18, 13.8], [-3.2, -1.73, 13.95], [-7.66, 3.44, 14.12], [-2.26, -0.44, 14.24], [-5.22, 2.52, 14.35], [-8.07, 0.85, 14.52], [-6.18, 3.78, 14.67], [-1.33, -0.68, 15.53], [-6.2, 4.04, 16.27], [-1.31, -0.42, 17.12], [-8.07, 2.51, 17.27], [-5.22, 0.84, 17.44], [-7.14, 3.8, 17.56], [-2.78, -0.09, 17.67], [-3.2, 5.08, 17.84], [-8.62, 1.18, 17.99], [-6.2, 3.55, 18.85], [-8.64, 1.44, 19.59], [-6.14, 3.85, 20.44], [-0.64, -0.12, 20.73], [-5.17, 5.11, 20.8], [-4.6, 1.27, 20.95], [-5.15, -2.67, 21.07], [-5.6, 2.51, 21.16], [-3.68, 5.37, 21.36], [-8.68, 0.68, 21.99], [-3.63, 5.52, 22.98], [-8.62, 1.08, 23.53], [-5.64, 4.07, 23.81], [-7.51, 2.23, 23.71], [-4.65, 5.31, 24.22], [-5.05, 1.5, 24.27], [-3.18, -0.19, 24.19], [-6.17, 2.7, 24.47], [-4.04, 5.13, 25.67], [-13.51, -1.36, 6.51], [-1.07, 0.56, 8.48], [-3.07, 3.47, 7.31], [-12.3, -5.22, 7.78], [-2.14, 4.82, 7.63], [-2.57, 0.99, 8.32], [-10.54, -0.98, 8.41], [-3.56, 2.27, 8.2], [-13.48, -2.53, 8.98], [-3.77, 2.71, 9.76], [-13.46, -2.14, 10.51], [-0.72, 0.84, 10.43], [-12.47, -0.87, 10.8], [-12.01, -4.6, 10.95], [-2.69, 5.14, 11.15], [-13.04, -3.45, 11.38], [-11.03, -0.51, 11.37], [-3.77, 1.92, 12.2], [-11.08, -0.19, 12.94], [-3.74, 2.18, 13.8], [-12.95, -1.73, 13.95], [-2.78, 3.44, 14.12], [-12.01, -0.44, 14.24], [-12.53, -4.32, 14.35], [-3.2, 0.85, 14.52], [-13.49, -3.06, 14.67], [-11.08, -0.68, 15.53], [-13.51, -2.8, 16.27], [-11.05, -0.42, 17.12], [-3.2, 2.51, 17.27], [-0.35, 0.84, 17.44], [-2.26, 3.8, 17.56], [-12.53, -0.09, 17.67], [-10.51, -1.76, 17.84], [-3.74, 1.18, 17.99], [-1.33, 3.55, 18.85], [-3.77, 1.44, 19.59], [-13.49, -3.05, 20.44], [-10.66, -0.05, 20.47], [-12.55, -1.79, 20.78], [-11.96, -5.62, 20.94], [-2.79, 4.09, 20.97], [-12.96, -4.38, 21.16], [-11.07, -1.4, 21.27], [-3.49, 1.33, 22.12], [-11.08, -1.07, 22.85], [-3.52, 1.32, 23.72], [-12.67, -2.83, 23.92], [-2.63, 2.5, 24.38], [-11.88, -1.42, 24.21], [-12.48, -5.36, 24.71], [-13.06, -0.29, 24.47], [-1.12, 2.9, 24.9], [-11.0, -1.41, 25.51], [-8.64, -1.36, 6.51], [-10.82, 0.56, 8.48], [-10.38, -3.37, 7.31], [-9.86, 1.62, 7.78], [-9.45, -2.02, 7.63], [-12.32, 0.99, 8.32], [-5.67, -0.98, 8.41], [-10.88, -4.57, 8.2], [-8.6, -2.53, 8.98], [-11.08, -4.13, 9.76], [-8.59, -2.14, 10.51], [-10.47, 0.84, 10.43], [-7.6, -0.87, 10.8], [-9.58, 2.24, 10.95], [-10.01, -1.7, 11.15], [-8.17, -3.45, 11.38], [-6.15, -0.51, 11.37], [-11.08, -4.92, 12.2], [-6.2, -0.19, 12.94], [-11.05, -4.66, 13.8], [-8.07, -1.73, 13.95], [-10.09, -3.4, 14.12], [-7.14, -0.44, 14.24], [-10.09, 2.52, 14.35], [-12.95, 0.85, 14.52], [-8.62, -3.06, 14.67], [-6.2, -0.68, 15.53], [-8.64, -2.8, 16.27], [-6.18, -0.42, 17.12], [-10.51, -4.33, 17.27], [-10.09, 0.84, 17.44], [-9.57, -3.04, 17.56], [-7.66, -0.09, 17.67], [-5.64, -1.76, 17.84], [-11.05, -5.66, 17.99], [-8.64, -3.29, 18.85], [-11.08, -5.4, 19.59], [-8.56, -2.99, 20.43], [-5.5, -0.07, 21.05], [-7.56, -1.76, 20.75], [-9.65, 1.16, 20.8], [-10.03, -2.61, 20.99], [-8.03, -4.33, 21.17], [-6.15, -1.48, 21.49], [-11.1, -5.68, 22.32], [-6.4, -1.5, 23.11], [-11.05, -5.67, 23.94], [-7.99, -2.83, 24.89], [-10.03, -4.52, 24.49], [-7.19, -1.44, 24.52], [-10.07, 1.59, 23.96], [-8.3, -0.24, 24.45], [-8.5, -4.37, 25.0], [-6.27, -1.16, 25.79], [-8.07, -3.66, 43.79], [-10.79, -1.77, 43.79], [-5.78, -2.72, 43.89], [-9.45, -0.13, 41.8], [-6.98, -1.87, 41.81], [-9.43, -2.71, 41.85], [-8.21, -3.57, 39.71], [-10.65, -1.86, 39.71], [-5.78, -2.72, 39.69], [-9.43, -0.15, 37.61], [-7.0, -1.86, 37.61], [-9.43, -2.72, 37.61], [-8.21, -3.57, 35.5], [-10.65, -1.86, 35.5], [-5.78, -2.72, 35.5], [-9.43, -0.15, 33.4], [-7.0, -1.86, 33.4], [-9.43, -2.72, 33.4], [-8.34, -3.56, 31.26], [-10.7, -1.82, 31.25], [-5.79, -2.73, 31.29], [-9.44, -0.02, 29.23], [-7.32, -1.71, 29.64], [-9.55, -2.52, 29.18], [-6.48, -2.92, 26.58], [-9.56, -0.49, 25.92], [-6.61, 2.89, 26.62], [-12.95, -0.24, 43.79], [-1.04, 1.65, 43.79], [-10.65, 0.7, 43.89], [-11.89, -3.55, 41.8], [-11.86, 1.55, 41.81], [-11.87, -6.14, 41.85], [-13.08, -0.15, 39.71], [-0.91, 1.56, 39.71], [-10.65, 0.7, 39.69], [-11.87, -3.57, 37.61], [-9.43, -5.28, 37.61], [-11.87, -6.14, 37.61], [-13.09, -0.15, 35.5], [-0.9, 1.56, 35.5], [-10.65, 0.7, 35.5], [-11.87, -3.57, 33.4], [-9.43, -5.28, 33.4], [-11.87, -6.14, 33.4], [-13.09, -0.18, 31.16], [-0.82, 1.52, 31.21], [-10.72, 0.76, 31.28], [-11.84, -3.71, 28.94], [-9.5, -5.04, 29.05], [-11.74, -6.3, 28.97], [-12.17, -0.86, 26.85], [-0.99, 0.04, 26.36], [-10.4, 1.68, 27.03], [-3.2, 3.18, 43.79], [-3.48, -1.77, 43.79], [-13.09, -2.72, 43.89], [-2.14, -0.13, 41.8], [-2.11, 4.97, 41.81], [-4.56, 4.13, 41.85], [-3.33, 3.27, 39.71], [-3.34, -1.86, 39.71], [-13.09, -2.72, 39.69], [-2.12, -0.15, 37.61], [-2.12, 4.98, 37.61], [-4.56, 4.13, 37.61], [-3.34, 3.27, 35.5], [-3.34, -1.86, 35.5], [-13.09, -2.72, 35.5], [-2.12, -0.15, 33.4], [-2.12, 4.98, 33.4], [-4.56, 4.13, 33.4], [-3.29, 3.26, 31.33], [-3.32, -1.83, 31.31], [-13.06, -2.77, 31.25], [-2.1, -0.1, 29.23], [-2.18, 4.89, 29.14], [-4.53, 4.13, 29.33], [-3.66, 3.25, 26.64], [-5.33, 5.08, 27.11], [-13.37, -3.19, 26.99], [-5.64, -0.24, 43.79], [-8.35, 1.65, 43.79], [-3.34, 0.7, 43.89], [-7.02, 3.29, 41.8], [-4.55, 1.55, 41.81], [-7.0, 0.71, 41.85], [-5.77, -0.15, 39.71], [-8.22, 1.56, 39.71], [-3.34, 0.7, 39.69], [-7.0, 3.27, 37.61], [-4.56, 1.56, 37.61], [-7.0, 0.7, 37.61], [-5.78, -0.15, 35.5], [-8.21, 1.56, 35.5], [-3.34, 0.7, 35.5], [-7.0, 3.27, 33.4], [-4.56, 1.56, 33.4], [-7.0, 0.7, 33.4], [-5.71, -0.15, 31.37], [-8.29, 1.56, 31.36], [-3.29, 0.71, 31.37], [-6.83, 3.14, 29.36], [-4.54, 1.55, 29.3], [-7.03, 0.66, 29.43], [-4.68, -0.32, 25.35], [-6.12, 0.3, 27.16], [-3.52, 0.59, 27.34]], "relaxed_positions_A": [[-3.77, -1.36, 6.51], [-5.94, 0.56, 8.48], [-7.94, 3.47, 7.31], [-4.99, 1.62, 7.78], [-4.58, -2.02, 7.63], [-7.45, 0.99, 8.32], [-3.23, 5.86, 8.41], [-8.44, 2.27, 8.2], [-6.17, 4.31, 8.98], [-8.65, 2.71, 9.76], [-6.15, 4.7, 10.51], [-5.6, 0.84, 10.43], [-2.73, -0.87, 10.8], [-4.7, 2.24, 10.95], [-5.13, -1.7, 11.15], [-5.73, 3.39, 11.38], [-1.28, -0.51, 11.37], [-8.64, 1.92, 12.2], [-1.33, -0.19, 12.94], [-8.62, 2.18, 13.8], [-3.2, -1.73, 13.95], [-7.66, 3.44, 14.12], [-2.26, -0.44, 14.24], [-5.22, 2.52, 14.35], [-8.07, 0.85, 14.52], [-6.18, 3.78, 14.67], [-1.33, -0.68, 15.53], [-6.2, 4.04, 16.27], [-1.31, -0.42, 17.12], [-8.07, 2.51, 17.27], [-5.22, 0.84, 17.44], [-7.14, 3.8, 17.56], [-2.78, -0.09, 17.67], [-3.2, 5.08, 17.84], [-8.62, 1.18, 17.99], [-6.2, 3.55, 18.85], [-8.64, 1.44, 19.59], [-6.15, 3.86, 20.45], [-0.66, -0.12, 20.67], [-5.18, 5.11, 20.79], [-4.62, 1.27, 20.94], [-5.17, -2.66, 21.06], [-5.61, 2.52, 21.16], [-3.69, 5.39, 21.36], [-8.63, 0.75, 22.01], [-3.62, 5.59, 22.96], [-8.58, 1.18, 23.54], [-5.54, 4.08, 23.83], [-7.53, 2.38, 23.72], [-4.59, 5.35, 24.24], [-5.09, 1.48, 24.2], [-3.2, -0.2, 24.21], [-6.13, 2.73, 24.48], [-3.94, 5.25, 25.68], [-13.51, -1.36, 6.51], [-1.07, 0.56, 8.48], [-3.07, 3.47, 7.31], [-12.3, -5.22, 7.78], [-2.14, 4.82, 7.63], [-2.57, 0.99, 8.32], [-10.54, -0.98, 8.41], [-3.56, 2.27, 8.2], [-13.48, -2.53, 8.98], [-3.77, 2.71, 9.76], [-13.46, -2.14, 10.51], [-0.72, 0.84, 10.43], [-12.47, -0.87, 10.8], [-12.01, -4.6, 10.95], [-2.69, 5.14, 11.15], [-13.04, -3.45, 11.38], [-11.03, -0.51, 11.37], [-3.77, 1.92, 12.2], [-11.08, -0.19, 12.94], [-3.74, 2.18, 13.8], [-12.95, -1.73, 13.95], [-2.78, 3.44, 14.12], [-12.01, -0.44, 14.24], [-12.53, -4.32, 14.35], [-3.2, 0.85, 14.52], [-13.49, -3.06, 14.67], [-11.08, -0.68, 15.53], [-13.51, -2.8, 16.27], [-11.05, -0.42, 17.12], [-3.2, 2.51, 17.27], [-0.35, 0.84, 17.44], [-2.26, 3.8, 17.56], [-12.53, -0.09, 17.67], [-10.51, -1.76, 17.84], [-3.74, 1.18, 17.99], [-1.33, 3.55, 18.85], [-3.77, 1.44, 19.59], [-13.49, -3.05, 20.44], [-10.62, -0.07, 20.5], [-12.54, -1.79, 20.77], [-11.97, -5.63, 20.93], [-2.79, 4.1, 20.97], [-12.96, -4.38, 21.16], [-11.07, -1.41, 21.3], [-3.5, 1.27, 22.11], [-11.07, -1.11, 22.87], [-3.54, 1.29, 23.71], [-12.68, -2.84, 23.98], [-2.63, 2.46, 24.34], [-11.85, -1.44, 24.27], [-12.47, -5.4, 24.66], [-12.98, -0.27, 24.47], [-1.14, 2.85, 24.9], [-10.85, -1.47, 25.48], [-8.64, -1.36, 6.51], [-10.82, 0.56, 8.48], [-10.38, -3.37, 7.31], [-9.86, 1.62, 7.78], [-9.45, -2.02, 7.63], [-12.32, 0.99, 8.32], [-5.67, -0.98, 8.41], [-10.88, -4.57, 8.2], [-8.6, -2.53, 8.98], [-11.08, -4.13, 9.76], [-8.59, -2.14, 10.51], [-10.47, 0.84, 10.43], [-7.6, -0.87, 10.8], [-9.58, 2.24, 10.95], [-10.01, -1.7, 11.15], [-8.17, -3.45, 11.38], [-6.15, -0.51, 11.37], [-11.08, -4.92, 12.2], [-6.2, -0.19, 12.94], [-11.05, -4.66, 13.8], [-8.07, -1.73, 13.95], [-10.09, -3.4, 14.12], [-7.14, -0.44, 14.24], [-10.09, 2.52, 14.35], [-12.95, 0.85, 14.52], [-8.62, -3.06, 14.67], [-6.2, -0.68, 15.53], [-8.64, -2.8, 16.27], [-6.18, -0.42, 17.12], [-10.51, -4.33, 17.27], [-10.09, 0.84, 17.44], [-9.57, -3.04, 17.56], [-7.66, -0.09, 17.67], [-5.64, -1.76, 17.84], [-11.05, -5.66, 17.99], [-8.64, -3.29, 18.85], [-11.08, -5.4, 19.59], [-8.58, -3.0, 20.44], [-5.53, -0.06, 20.93], [-7.58, -1.76, 20.76], [-9.63, 1.16, 20.81], [-10.05, -2.63, 20.99], [-8.03, -4.34, 21.17], [-6.16, -1.45, 21.46], [-11.1, -5.74, 22.29], [-6.34, -1.36, 23.07], [-11.03, -5.69, 23.91], [-8.08, -2.74, 24.52], [-10.05, -4.48, 24.4], [-7.19, -1.39, 24.46], [-10.06, 1.56, 24.02], [-8.21, -0.11, 24.47], [-8.53, -4.25, 24.9], [-6.28, -1.25, 25.76], [-8.22, -3.7, 43.92], [-10.93, -1.81, 43.93], [-5.92, -2.76, 44.02], [-9.6, -0.18, 41.94], [-7.13, -1.92, 41.94], [-9.58, -2.76, 41.98], [-8.35, -3.61, 39.84], [-10.8, -1.9, 39.84], [-5.92, -2.76, 39.83], [-9.58, -0.19, 37.75], [-7.14, -1.9, 37.75], [-9.58, -2.76, 37.75], [-8.36, -3.61, 35.64], [-10.8, -1.9, 35.64], [-5.92, -2.76, 35.64], [-9.58, -0.19, 33.53], [-7.14, -1.9, 33.53], [-9.58, -2.76, 33.53], [-8.48, -3.59, 31.39], [-10.87, -1.84, 31.41], [-5.93, -2.78, 31.36], [-9.58, -0.06, 29.36], [-7.44, -1.81, 29.61], [-9.8, -2.56, 29.29], [-6.24, -2.94, 26.56], [-9.77, -0.06, 25.7], [-6.45, 2.84, 26.64], [-13.09, -0.28, 43.92], [-1.18, 1.61, 43.93], [-10.8, 0.66, 44.02], [-12.04, -3.6, 41.94], [-12.0, 1.5, 41.94], [-12.02, -6.18, 41.98], [-13.23, -0.19, 39.84], [-1.05, 1.52, 39.84], [-10.8, 0.66, 39.83], [-12.02, -3.61, 37.75], [-9.58, -5.32, 37.75], [-12.02, -6.18, 37.75], [-13.23, -0.19, 35.64], [-1.05, 1.52, 35.64], [-10.8, 0.66, 35.64], [-12.02, -3.61, 33.53], [-9.58, -5.32, 33.53], [-12.02, -6.18, 33.53], [-13.25, -0.19, 31.33], [-1.0, 1.45, 31.39], [-10.85, 0.75, 31.36], [-12.09, -3.81, 29.3], [-9.68, -5.15, 29.07], [-11.96, -6.29, 29.19], [-10.98, -2.37, 27.02], [-0.77, 0.0, 26.48], [-10.43, 2.07, 27.01], [-3.35, 3.14, 43.92], [-3.62, -1.81, 43.93], [-13.24, -2.76, 44.02], [-2.29, -0.18, 41.94], [-2.25, 4.92, 41.94], [-4.7, 4.08, 41.98], [-3.48, 3.23, 39.84], [-3.49, -1.9, 39.84], [-13.23, -2.76, 39.83], [-2.27, -0.19, 37.75], [-2.27, 4.94, 37.75], [-4.7, 4.08, 37.75], [-3.49, 3.23, 35.64], [-3.49, -1.9, 35.64], [-13.23, -2.76, 35.64], [-2.27, -0.19, 33.53], [-2.27, 4.94, 33.53], [-4.7, 4.08, 33.53], [-3.42, 3.21, 31.47], [-3.43, -1.89, 31.42], [-13.22, -2.8, 31.39], [-2.22, -0.16, 29.37], [-2.25, 4.92, 29.29], [-4.58, 4.04, 29.41], [-3.65, 2.91, 27.09], [-5.18, 5.04, 27.13], [-13.35, -3.34, 27.02], [-5.78, -0.28, 43.92], [-8.5, 1.61, 43.93], [-3.49, 0.66, 44.02], [-7.16, 3.24, 41.94], [-4.69, 1.5, 41.94], [-7.14, 0.66, 41.98], [-5.92, -0.19, 39.84], [-8.36, 1.52, 39.84], [-3.49, 0.66, 39.83], [-7.14, 3.23, 37.75], [-4.7, 1.52, 37.75], [-7.14, 0.66, 37.75], [-5.92, -0.19, 35.64], [-8.36, 1.52, 35.64], [-3.49, 0.66, 35.64], [-7.14, 3.23, 33.53], [-4.7, 1.52, 33.53], [-7.14, 0.66, 33.53], [-5.88, -0.2, 31.47], [-8.41, 1.51, 31.47], [-3.45, 0.65, 31.49], [-6.93, 3.1, 29.46], [-4.66, 1.42, 29.42], [-7.18, 0.6, 29.46], [-4.68, -0.39, 25.39], [-6.2, 0.22, 27.2], [-3.63, 0.44, 27.43]], "largest_force_eV_per_A": 0.054}, "notes_on_the_results": {"warnings": ["Alone, the slab of SiO₂ has states deep in its gap, as a face that isn't fully reconstructed does. Its bare levels, the dipole and the work may therefore be far from a real surface's, and so may the line-up where the crystals hardly bond.", "The joined cell has rearranged, moving an atom of Li in Li₂Se by 3.1 Å, and another search could end elsewhere.", "The crystals have begun to react or mix, and the values include that. These atoms have lost at least half of their shortest bonds to their own crystal, and are bonded to the other: 2 Li of Li₂Se (from Se to O).", "Alone, the slab of SiO₂ has rearranged, moving an atom of O by 1.9 Å. Its bare levels are that slab's, and the work is measured against it.", "The method joins the film to the table's slab again only where under 0.5 J/m² of work is left, so this joined cell is the search's own, and may not be the lowest. A lower one would have a higher work, and could have another line-up and dipole.", "The comparison with measurements had each search's own bare slabs and joined cell, so it doesn't test a work that is found this way."]}, "run_times": ["structure search with the learned potential PET-MAD and D3 (270 atoms): 982 s on 16 vCPUs (Intel Xeon).", "r²SCAN+rVV10 potentials and edges of a bulk crystal in our DFT code, 2 runs (3 to 9 atoms): 8 to 9 s each on 16 vCPUs (AMD EPYC).", "HSE06 band edges of a bulk crystal in our DFT code, 2 runs (3 to 9 atoms): 5 to 16 s each on 16 vCPUs (AMD EPYC).", "r²SCAN+rVV10 relaxation of a slab in our DFT code, 3 runs (108 to 270 atoms): 37 to 1,064 s each on 16 vCPUs (AMD EPYC).", "r²SCAN+rVV10 single point of a slab in our DFT code, 3 runs (108 to 270 atoms): 129 to 375 s each on 16 vCPUs (AMD EPYC, Intel Xeon).", "r²SCAN+rVV10 single point of the table's slab in our DFT code (162 atoms): 93 s on 16 vCPUs (AMD EPYC).", "HSE06 band edges of SiO₂, at listed points and over the zone, in our DFT code (9 atoms): 8 s on 16 vCPUs (AMD EPYC).", "HSE06 band edges of Li₂Se, at listed points and over the zone, in our DFT code (3 atoms): 9 s on 16 vCPUs (AMD EPYC)."]}